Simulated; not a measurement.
{"series": "Paramagnetic pairs with Sc on a site of Si in 4H-SiC, at the charge 0", "what_changes": "its partner (a small v is a vacancy)", "about": "These values are gathered from the members' own records, and the series may have further members that aren't given here. A pair of members is compared in the methods that have both. The methods disagree on it if two put it in opposite orders, each by more than any stated margin, and it's otherwise too close to tell if one is within that margin. Signs are counted likewise. A percentage is null where the mean size is within the margin. Agreement between methods doesn't show that they're right.", "quantities": [{"quantity": "the principal hyperfine coupling of ¹³C, for the shell and along the axis where it's largest in HSE06, in MHz", "methods_and_checks": ["These are calculated by DFT in VASP, in HSE06, a dielectric-dependent PBE0, r²SCAN and PBEsol, all at HSE06's static structure, with no spin–orbit coupling. Even in the hybrids, a small isotropic part can be off by tens of per cent or more for that reason, as each record's tests on radicals show. Each cell has one k-point. For the same spin density a coupling goes as 1/S. Against measured couplings, HSE06's median error in size was 7% for nuclei other than transition-metal guests' own, which passed our check, and 39% for those, which missed it: d³ and d⁵ ions were too small, and the d⁷ and d⁸ ions of Co, Ni and Cu too large."], "members": [{"member": "Be_Si, S = 1/2", "note": "on the quasi-cubic site of Si and the quasi-cubic site of Si", "HSE06": 72.5, "DD-PBE0": 66.9, "r²SCAN": 82.2, "PBEsol": 54.8}, {"member": "C_Si, S = 1/2", "note": "on the hexagonal site of Si and the quasi-cubic site of Si", "HSE06": 210.0, "DD-PBE0": 199.0, "r²SCAN": 264.0, "PBEsol": 169.0}, {"member": "C_i, S = 1/2", "note": "on the quasi-cubic site of Si", "HSE06": 106.0, "DD-PBE0": 97.2, "r²SCAN": 121.0, "PBEsol": 79.5}, {"member": "Mg_Si, S = 3/2", "note": "on the hexagonal site of Si and the quasi-cubic site of Si; another state is close", "HSE06": 50.0, "DD-PBE0": 46.2, "r²SCAN": 64.9, "PBEsol": 37.2}, {"member": "O_C, S = 1/2", "note": "on the hexagonal site of C and the quasi-cubic site of Si", "HSE06": 34.2, "DD-PBE0": 32.0, "r²SCAN": 39.3, "PBEsol": 26.4}, {"member": "O_i, S = 1/2", "note": "on the quasi-cubic site of Si", "HSE06": 191.0, "DD-PBE0": 178.0, "r²SCAN": 244.0, "PBEsol": 146.0}, {"member": "Si_C, S = 1/2", "note": "on the quasi-cubic site of C and the quasi-cubic site of Si", "HSE06": 19.4, "DD-PBE0": 18.6, "r²SCAN": 22.1, "PBEsol": 17.1}, {"member": "Ti_Si, S = 1/2", "note": "on the quasi-cubic site of Si and the quasi-cubic site of Si", "HSE06": 169.0, "DD-PBE0": 150.0, "r²SCAN": 196.0, "PBEsol": 95.7}, {"member": "v_C, S = 1/2", "note": "on the hexagonal site of C and the quasi-cubic site of Si", "HSE06": 50.4, "DD-PBE0": 47.5, "r²SCAN": 55.8, "PBEsol": 40.2}], "agreement": {"margin": 1.0, "all methods": {"on_each_member's_sign": {"agree": 9, "disagree": 0}, "on_each_pair's_order": {"agree": 35, "disagree": 1}}, "DD-PBE0 against HSE06": {"on_each_member's_sign": {"agree": 9, "disagree": 0}, "on_each_pair's_order": {"agree": 35, "disagree": 0, "too_close_to_tell": 1}, "mean_difference": -7.46, "mean_absolute_difference_as_percent_of_the_mean_size": 7.4, "mean_absolute_difference_in_changes_between_members_as_percent_of_their_mean_size": 8.3}, "r²SCAN against HSE06": {"on_each_member's_sign": {"agree": 9, "disagree": 0}, "on_each_pair's_order": {"agree": 35, "disagree": 0, "too_close_to_tell": 1}, "mean_difference": 20.8, "mean_absolute_difference_as_percent_of_the_mean_size": 20.7, "mean_absolute_difference_in_changes_between_members_as_percent_of_their_mean_size": 26.0}, "PBEsol against HSE06": {"on_each_member's_sign": {"agree": 9, "disagree": 0}, "on_each_pair's_order": {"agree": 35, "disagree": 0, "too_close_to_tell": 1}, "mean_difference": -26.3, "mean_absolute_difference_as_percent_of_the_mean_size": 26.2, "mean_absolute_difference_in_changes_between_members_as_percent_of_their_mean_size": 30.9}}}, {"quantity": "the principal hyperfine coupling of ²⁹Si, for the shell and along the axis where it's largest in HSE06, in MHz", "methods_and_checks": ["These are calculated by DFT in VASP, in HSE06, a dielectric-dependent PBE0, r²SCAN and PBEsol, all at HSE06's static structure, with no spin–orbit coupling. Even in the hybrids, a small isotropic part can be off by tens of per cent or more for that reason, as each record's tests on radicals show. Each cell has one k-point. For the same spin density a coupling goes as 1/S. Against measured couplings, HSE06's median error in size was 7% for nuclei other than transition-metal guests' own, which passed our check, and 39% for those, which missed it: d³ and d⁵ ions were too small, and the d⁷ and d⁸ ions of Co, Ni and Cu too large."], "members": [{"member": "Be_Si, S = 1/2", "note": "on the quasi-cubic site of Si and the quasi-cubic site of Si", "HSE06": -16.3, "DD-PBE0": -16.5, "r²SCAN": -17.1, "PBEsol": -16.1}, {"member": "C_Si, S = 1/2", "note": "on the hexagonal site of Si and the quasi-cubic site of Si", "HSE06": 31.1, "DD-PBE0": 28.2, "r²SCAN": 30.8, "PBEsol": 22.1}, {"member": "C_i, S = 1/2", "note": "on the quasi-cubic site of Si", "HSE06": -109.0, "DD-PBE0": -105.0, "r²SCAN": -113.0, "PBEsol": -96.7}, {"member": "Mg_Si, S = 3/2", "note": "on the hexagonal site of Si and the quasi-cubic site of Si; another state is close", "HSE06": 10.2, "DD-PBE0": 9.13, "r²SCAN": 9.66, "PBEsol": 6.68}, {"member": "O_C, S = 1/2", "note": "on the hexagonal site of C and the quasi-cubic site of Si", "HSE06": -456.0, "DD-PBE0": -435.0, "r²SCAN": -508.0, "PBEsol": -392.0}, {"member": "O_i, S = 1/2", "note": "on the quasi-cubic site of Si", "HSE06": -43.8, "DD-PBE0": -43.3, "r²SCAN": -46.6, "PBEsol": -40.6}, {"member": "Si_C, S = 1/2", "note": "on the quasi-cubic site of C and the quasi-cubic site of Si", "HSE06": -266.0, "DD-PBE0": -251.0, "r²SCAN": -279.0, "PBEsol": -231.0}, {"member": "Ti_Si, S = 1/2", "note": "on the quasi-cubic site of Si and the quasi-cubic site of Si", "HSE06": 30.8, "DD-PBE0": 27.1, "r²SCAN": 27.9, "PBEsol": 16.4}, {"member": "v_C, S = 1/2", "note": "on the hexagonal site of C and the quasi-cubic site of Si", "HSE06": -302.0, "DD-PBE0": -284.0, "r²SCAN": -332.0, "PBEsol": -248.0}], "agreement": {"margin": 1.0, "all methods": {"on_each_member's_sign": {"agree": 9, "disagree": 0}, "on_each_pair's_order": {"agree": 35, "disagree": 0, "too_close_to_tell": 1}}, "DD-PBE0 against HSE06": {"on_each_member's_sign": {"agree": 9, "disagree": 0}, "on_each_pair's_order": {"agree": 35, "disagree": 0, "too_close_to_tell": 1}, "mean_difference": 5.63, "mean_absolute_difference_as_percent_of_the_mean_size": 5.2, "mean_absolute_difference_in_changes_between_members_as_percent_of_their_mean_size": 5.5}, "r²SCAN against HSE06": {"on_each_member's_sign": {"agree": 9, "disagree": 0}, "on_each_pair's_order": {"agree": 35, "disagree": 0, "too_close_to_tell": 1}, "mean_difference": -11.8, "mean_absolute_difference_as_percent_of_the_mean_size": 8.4, "mean_absolute_difference_in_changes_between_members_as_percent_of_their_mean_size": 8.9}, "PBEsol against HSE06": {"on_each_member's_sign": {"agree": 9, "disagree": 0}, "on_each_pair's_order": {"agree": 35, "disagree": 0, "too_close_to_tell": 1}, "mean_difference": 15.8, "mean_absolute_difference_as_percent_of_the_mean_size": 15.5, "mean_absolute_difference_in_changes_between_members_as_percent_of_their_mean_size": 16.5}}}]}